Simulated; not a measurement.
{"formula": "BaCaZnSb2", "space_group": "Cmc2_1", "property": "band gap", "method": {"name": "HSE06, without phonons or spin–orbit coupling, but for the values that name the coupling", "program": "dft"}, "notes": ["The change that spin–orbit coupling makes to the gap is from HSE06 made self-consistent with it.", "In our tests on 16 gaps under 4 eV, HSE06 with the coupling was 0.2 eV narrower than measured on average, and it can be 1 eV narrower in an ionic crystal.", "Coordinates of k are in the reciprocal axes of the conventional cell."], "structure": {"cell": {"a": 4.639, "b": 18.239, "c": 7.35}, "sites": [["Ba", "4a", 0, 0.2018, 0], ["Ca", "4a", 0, 0.0165, 0.2797], ["Zn", "4a", 0, 0.4121, 0.1242], ["Sb", "4a", 0, 0.1572, 0.5261], ["Sb", "4a", 0, 0.4409, 0.5009]], "relaxed_in": "r²SCAN+rVV10", "starting_structure": "a guess, made by putting other elements into another crystal's structure, and relaxing or resizing it with learned potentials"}, "values": {"band_gap_eV": 0.53, "gap_type": "indirect", "valence_top_at": "Γ", "conduction_bottom_at": "zone-boundary point k = (0, 1, 0)", "least_direct_gap_eV": 0.77, "least_direct_gap_at": "zone-boundary point k = (0, 1, 0)", "band_gap_with_spin_orbit_eV": 0.36, "least_direct_gap_with_spin_orbit_eV": 0.7}, "ground_state": {"method": "r²SCAN+rVV10", "program": "dft", "energy_above_hull_meV_per_atom": 0, "band_gap_eV": 0.35, "band_gap_with_spin_orbit_eV": 0.19, "magnetic_order": "none"}, "notes_on_the_results": {"on_the_method": {"known_error": "In our tests on 27 semiconductors to which it gave under 1 eV, HSE06 missed the measured gap by 0.2 eV on average."}}, "run_times": {"this_property": ["HSE06 single point (10 atoms, 48 k-points): 21 s on 16 vCPUs (AMD EPYC).", "HSE06 single point with band energies (10 atoms, 36 k-points, bands at 1 k-point): 39 s on 16 vCPUs (AMD EPYC).", "HSE06+SOC single point with band energies (10 atoms, 36 k-points, bands at 1 k-point): 2.7 min on 32 vCPUs (AMD EPYC).", "Together these used 1.7 vCPU-hours."]}}